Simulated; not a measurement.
{"property": "ideal shear strength", "host": "GaS", "host_structure": "β-GaS-type", "load": "shear on (0 0 0 1) along [2 -1 -1 0]", "series": ["Ideal strengths of β-GaS-type GaS", "The ideal strength of β-GaS-type crystals in shear on (0 0 0 1) along [2 -1 -1 0]"], "definition": "The crystal's (0 0 0 1) planes, whose normal is z, are sheared evenly towards [2 -1 -1 0], which is x, with its atoms and the other five stresses relaxed. The ideal strength is the first peak of the true stress against the engineering strain, along a path that keeps the cell's periodicity and the symmetry that the load leaves. It is an upper bound for a crystal with no defects, and real ones usually fail far below it.", "method": "r²SCAN+rVV10, rev-vdW-DF2 and optB88-vdW each relaxed the crystal and followed its own path, in VASP 6.6.1 (a patched build), in a cell of 8 atoms with 768 k-points and Gaussian smearing of 0.1 eV. All values are from plane waves to 600 eV and the PAW datasets Ga_h and S_h. Stresses were corrected for the basis's Pulay stress. An optimiser of ours relaxed whatever the load's symmetry leaves free, until what was left should change the stress by about 1% or 0.02 GPa, though a point, even the peak, can be some 6% high where the crystal is about to give way. The highest point was then nudged, within that symmetry, and relaxed again more tightly. A fall of under 2% or 0.03 GPa isn't counted as a peak. The peak is the highest calculated point, so its strain can be off by half a step, and its stress can be about 2% low. The runs had no spin. r²SCAN+rVV10's path was tested near its highest stress, and further back if it was unstable there. The test took the phonons by finite displacements (Phonopy), at Γ alone, and long waves in every direction from the elastic constants under that stress. It misses instabilities at other wavevectors, and any that has healed by that strain. Wavevectors are in the conventional cell's reciprocal vectors. Gaps are those on the k-mesh. There is no spin–orbit coupling, zero-point motion or temperature.", "known_errors": "On the cases calculated so far, the main method missed its check against published measurements, most of them taken from abstracts or at second hand: a crystal's lowest limit in shear differed from the stress at an indenter's first pop-in by 38% (1.9 GPa) at the median of 22 crystals, and was the higher in 12, and the order was right in 83% of the pairs whose measurements differ by over 30%. In a sample of cases, a finer k-mesh with less smearing moved most peaks by under 1%, but several metals' by up to 7%. Where a curve pauses, the mesh can also decide whether that pause counts as the first peak, and so change the value severalfold. Single points in a second code, our DFT code, on the same structures gave most peak stresses within 2%, and all over 1 GPa within 6%. ", "peak_stress_GPa": {"r2SCAN+rVV10": 0.38}, "strain_at_the_peak_percent": {"r2SCAN+rVV10": 6.1, "rev-vdW-DF2": 5.2, "optB88-vdW": 5.7}, "earlier_instability": "In r²SCAN+rVV10 the path becomes unstable at about 5.5% strain and 0.35 GPa, which is 93% of its highest stress, by a long elastic wave that runs along about (-0.1, 0, 1) in x, y and z and moves the atoms along (0, 1, 0). Beyond that the crystal would leave this path. It may fail there, or turn into a less symmetric form that carries more, which wasn't followed.", "peak_stress_over_modulus_under_this_load_r2SCAN+rVV10": 0.036, "unstrained_crystal": {"space_group": "P6_3/mmc (194)", "conventional_cell_to_which_the_indices_refer": {"r2SCAN+rVV10": {"a_ang": 3.581, "c_ang": 15.567, "gamma": 120.0}, "rev-vdW-DF2": {"a_ang": 3.611, "c_ang": 15.587, "gamma": 120.0}, "optB88-vdW": {"a_ang": 3.631, "c_ang": 15.621, "gamma": 120.0}}, "modulus_under_this_load_from_the_elastic_constants_r2SCAN+rVV10_GPa": 10.7, "structure_r2SCAN+rVV10": {"cell_ang": [[3.581, 0.0, 0.0], [-1.79, 3.101, 0.0], [0.0, 0.0, 15.567]], "atoms_ang": ["Ga 0.000 2.067 2.674", "Ga 1.790 1.034 10.457", "Ga 1.790 1.034 12.894", "Ga 0.000 2.067 5.110", "S 0.000 2.067 9.385", "S 1.790 1.034 1.601", "S 1.790 1.034 6.183", "S 0.000 2.067 13.966"]}}, "path_r2SCAN+rVV10": {"columns": ["strain_percent", "stress_GPa", "energy_meV_per_atom", "volume_change_percent", "strain_along_z_percent", "the_Ga–Ga_bond_that_stretches_most_ang", "space_between_layers_ang", "gap_eV"], "rows": ["0.0 | 0.0 | 0.0 | 0.0 | 0.0 | 2.437 | 3.202 | 1.87", "1.4 | 0.16 | 0.2 | 0.1 | 0.1 | 2.437 | 3.209 | 1.87", "2.4 | 0.26 | 0.5 | 0.1 | 0.1 | 2.437 | 3.212 | 1.87", "3.0 | 0.27 | 0.7 | 0.1 | 0.2 | 2.437 | 3.214 | 1.87", "3.5 | 0.28 | 0.9 | 0.2 | 0.2 | 2.437 | 3.219 | 1.88", "4.4 | 0.34 | 1.2 | 0.3 | 0.4 | 2.437 | 3.229 | 1.88", "5.2 | 0.34 | 1.7 | 0.4 | 0.4 | 2.437 | 3.235 | 1.88", "6.1 | 0.38 | 2.0 | 0.5 | 0.5 | 2.437 | 3.241 | 1.88", "6.6 | 0.38 | 2.3 | 0.5 | 0.6 | 2.438 | 3.246 | 1.88", "7.0 | 0.36 | 2.5 | 0.6 | 0.7 | 2.438 | 3.253 | 1.89", "10.5 | 0.12 | 3.6 | 0.8 | 0.9 | 2.437 | 3.268 | 1.91"]}, "tests_of_stability_r2SCAN+rVV10": {"columns": ["strain_percent", "lowest_phonon", "stiffness_of_the_softest_long_wave_GPa"], "rows": ["4.4 | 0.53 THz at Γ | 3.6", "5.2 | 0.46 THz at Γ | 1.0", "6.1 | 0.39 THz at Γ | -2.2"]}, "path_rev-vdW-DF2_strain_percent_and_stress_GPa": "0.0 0.0; 1.4 0.14; 3.5 0.28; 4.4 0.29; 5.2 0.32; 5.7 0.28", "path_optB88-vdW_strain_percent_and_stress_GPa": "0.0 0.0; 1.4 0.14; 2.4 0.22; 3.0 0.25; 3.5 0.26; 4.4 0.28; 5.2 0.33; 5.7 0.33; 6.1 0.27", "at_the_highest_stress_r2SCAN+rVV10": {"space_group": "C2/c (15)", "stresses_xx_yy_zz_yz_xz_xy_GPa_tension_positive": [-0.02, 0.01, 0.0, 0.0, 0.38, 0.0], "bonds_in_the_cell_with_their_lengths_unstrained_and_here_ang": ["2 Ga–Ga: 2.44 to 2.44", "12 Ga–S: 2.33 to 2.33"], "structure": {"cell_ang": [[3.578, 0.0, 0.0], [-1.789, 3.103, 0.0], [0.953, 0.0, 15.647]], "atoms_ang": ["Ga 0.224 1.984 2.693", "Ga 2.489 1.120 10.517", "Ga 2.518 1.120 12.954", "Ga 0.253 1.984 5.130", "S 0.700 2.156 9.444", "S 2.012 0.948 1.621", "S 2.042 0.948 6.203", "S 0.730 2.156 14.027"]}}, "run_times": ["r²SCAN+rVV10 relaxation of the crystal, in VASP (8 atoms): 2,507 s on 16 vCPUs (AMD EPYC).", "r²SCAN+rVV10 relaxations along the path, in VASP, 10 runs (8 atoms): 1,301 to 4,524 s each on 16 vCPUs (AMD EPYC, Intel Xeon).", "r²SCAN+rVV10 phonons and stiffness of the unstrained crystal, in VASP (32 atoms): 8,482 s on 32 vCPUs (Intel Xeon).", "r²SCAN+rVV10 phonons and stiffness of the strained crystal, in VASP, 3 runs (8 atoms): 6,869 to 10,200 s each on 32 vCPUs (AMD EPYC, Intel Xeon).", "rev-vdW-DF2 relaxation of the crystal, in VASP (8 atoms): 272 s on 16 vCPUs (Intel Xeon).", "rev-vdW-DF2 relaxations along the path, in VASP, 3 runs (8 atoms): 1,347 to 1,755 s each on 16 vCPUs (AMD EPYC).", "optB88-vdW relaxation of the crystal, in VASP (8 atoms): 288 s on 16 vCPUs (AMD EPYC).", "optB88-vdW relaxations along the path, in VASP, 3 runs (8 atoms): 1,181 to 5,029 s each on 16 vCPUs (AMD EPYC)."]}